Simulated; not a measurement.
{"series": "Competing phases: perovskite SrTiO₃ with 4 M for Sr and 4 Sc for Ti in 8 formula units, with its cations in a quasi-random order, stress-free", "what_changes": "M", "about": "These values are gathered from the members' own records, and the series may have further members that aren't given here. A pair of members is compared in the methods that have both. The methods disagree on it if two put it in opposite orders, each by more than any stated margin, and it's otherwise too close to tell if one is within that margin. Signs are counted likewise. A percentage is null where the mean size is within the margin. Agreement between methods doesn't show that they're right.", "quantities": [{"quantity": "its energy over the compounds into which it could split, in meV per formula unit", "methods_and_checks": ["DFT in VASP at 0 K, in small ordered cells, from structures that the learned potential PET-MAD proposed. Each functional has its own relaxations, but for HSE06, which is on the r²SCAN+rVV10 structures. For such cells it has no check against measurements. A doped cell is one arrangement in one shape of cell, either of which can decide the sign of a change."], "members": [{"member": "Bi", "note": "As the cell repeats, its added Bi and Sc atoms form an endless network of sites under 4 Å apart. The perovskite BiScO₃ cell ends in another form in the LDA than in r²SCAN+rVV10 and PBEsol, so their values are for different structures, in which some distances differ by about 0.6 Å or more, even at one volume.", "r²SCAN+rVV10": 95.1, "PBEsol": 90.5, "LDA": 102.9, "HSE06": 87.4}, {"member": "La", "note": "As the cell repeats, its added La and Sc atoms form an endless network of sites under 4 Å apart.", "r²SCAN+rVV10": 67.5, "PBEsol": 60.3, "LDA": 63.1, "HSE06": 67.4}], "agreement": {"margin": 1.5, "all methods": {"on_each_member's_sign": {"agree": 2, "disagree": 0}, "on_each_pair's_order": {"agree": 1, "disagree": 0}}, "PBEsol against r²SCAN+rVV10": {"on_each_member's_sign": {"agree": 2, "disagree": 0}, "on_each_pair's_order": {"agree": 1, "disagree": 0}, "mean_difference": -5.9, "mean_absolute_difference_as_percent_of_the_mean_size": 7.3, "mean_absolute_difference_in_changes_between_members_as_percent_of_their_mean_size": 9.4}, "LDA against r²SCAN+rVV10": {"on_each_member's_sign": {"agree": 2, "disagree": 0}, "on_each_pair's_order": {"agree": 1, "disagree": 0}, "mean_difference": 1.7, "mean_absolute_difference_as_percent_of_the_mean_size": 7.5, "mean_absolute_difference_in_changes_between_members_as_percent_of_their_mean_size": 44.2}, "HSE06 against r²SCAN+rVV10": {"on_each_member's_sign": {"agree": 2, "disagree": 0}, "on_each_pair's_order": {"agree": 1, "disagree": 0}, "mean_difference": -3.9, "mean_absolute_difference_as_percent_of_the_mean_size": 4.8, "mean_absolute_difference_in_changes_between_members_as_percent_of_their_mean_size": 27.5}}}]}